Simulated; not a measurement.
{"formula": "CaAg2F12", "space_group": "P-4m2", "property": "infrared spectrum", "method": {"name": "r²SCAN+rVV10, from the harmonic vibrations at Γ and the Born charges, with the response to a field in r²SCAN", "program": "dft", "known_error": "In our tests of r²SCAN on 200 measured infrared and Raman lines of 41 crystals, half of the frequencies were within 1.6% and nine in ten within 7%, soft ones worst, but no intensity was compared with a measurement."}, "notes": ["By symmetry, the optical modes are 6A1 + 3B1, seen in Raman spectra alone; 6B2 + 12E, seen in both Raman and infrared spectra; and 3A2, seen in neither.", "Only a few kinds of bond are examined in naming a mode's motion, so it may also stretch others.", "The lines are at their harmonic, transverse frequencies, and a negative one is imaginary. Stability away from Γ wasn't calculated. Intensities are areas, averaged over directions and for a mole of the formula as it's written. A relative one has the largest as 100, and is null where symmetry forbids the line. Brackets give the direction of the field that is absorbed. Only the main shares of the kinetic energy are given.", "The remaining notes are on the crystal's structure and ground state.", "In our tests on oxides and fluorides of Cu or Ag that is beyond divalent, the gap in r²SCAN+rVV10 was typically 45 to 65% narrower than HSE06's, which may itself be too wide."], "caution": "Some of these results are doubtful; see the notes after them.", "structure": {"cell": {"a": 5.955, "c": 6.345}, "sites": [["Ag", "2g", 0, 0.5, 0.242], ["Ca", "1a", 0, 0, 0], ["F", "2g", 0, 0.5, 0.5366], ["F", "2g", 0, 0.5, 0.9432], ["F", "8l", 0.2092, 0.2594, 0.2301]], "relaxed_in": "r²SCAN+rVV10", "starting_structure": "a guess, made by putting other elements into another crystal's structure, and relaxing or resizing it with learned potentials"}, "values": {"infrared_active_lines": 18, "strongest_line_cm-1": null, "as_calculated_for_the_unstable_structure": {"strongest_line_cm-1": 652, "its_intensity_km_per_mol": 546, "total_intensity_km_per_mol": 1847, "highest_polar_longitudinal_frequency_cm-1": 680, "lines": [{"frequency_cm-1": -37, "symmetry": "E (⊥ c)", "relative_intensity": 9, "raman_active": true, "kinetic_energy": "F 81%", "motion": "turns AgF₆ groups"}, {"frequency_cm-1": 80, "symmetry": "E (⊥ c)", "relative_intensity": 2, "raman_active": true, "kinetic_energy": "F 82%, Ag 18%", "motion": "turns AgF₆ groups"}, {"frequency_cm-1": 81, "symmetry": "A1", "relative_intensity": null, "raman_active": true, "kinetic_energy": "Ag 54%, F 46%", "motion": "shifts AgF₆ groups"}, {"frequency_cm-1": 81, "symmetry": "A2", "relative_intensity": null, "raman_active": false, "kinetic_energy": "F 100%", "motion": "turns AgF₆ groups"}, {"frequency_cm-1": 92, "symmetry": "B1", "relative_intensity": null, "raman_active": true, "kinetic_energy": "F 100%", "motion": "turns AgF₆ groups"}, {"frequency_cm-1": 103, "symmetry": "E (⊥ c)", "relative_intensity": 0, "raman_active": true, "kinetic_energy": "F 68%, Ag 28%"}, {"frequency_cm-1": 152, "symmetry": "E (⊥ c)", "relative_intensity": 58, "raman_active": true, "kinetic_energy": "Ca 60%, F 37%"}, {"frequency_cm-1": 173, "symmetry": "B2 (∥ c)", "relative_intensity": 16, "raman_active": true, "kinetic_energy": "Ca 84%"}, {"frequency_cm-1": 192, "symmetry": "E (⊥ c)", "relative_intensity": 0, "raman_active": true, "kinetic_energy": "F 100%", "motion": "bends AgF₆ groups"}, {"frequency_cm-1": 217, "symmetry": "E (⊥ c)", "relative_intensity": 0, "raman_active": true, "kinetic_energy": "F 97%", "motion": "bends AgF₆ groups"}, {"frequency_cm-1": 219, "symmetry": "A2", "relative_intensity": null, "raman_active": false, "kinetic_energy": "F 100%", "motion": "bends AgF₆ groups"}, {"frequency_cm-1": 240, "symmetry": "E (⊥ c)", "relative_intensity": 9, "raman_active": true, "kinetic_energy": "F 85%", "motion": "bends AgF₆ groups"}, {"frequency_cm-1": 241, "symmetry": "B1", "relative_intensity": null, "raman_active": true, "kinetic_energy": "F 100%", "motion": "bends AgF₆ groups"}, {"frequency_cm-1": 249, "symmetry": "E (⊥ c)", "relative_intensity": 0, "raman_active": true, "kinetic_energy": "F 99%", "motion": "bends AgF₆ groups"}, {"frequency_cm-1": 253, "symmetry": "B2 (∥ c)", "relative_intensity": 0, "raman_active": true, "kinetic_energy": "F 92%", "motion": "bends AgF₆ groups"}, {"frequency_cm-1": 264, "symmetry": "A1", "relative_intensity": null, "raman_active": true, "kinetic_energy": "F 93%", "motion": "bends AgF₆ groups"}, {"frequency_cm-1": 272, "symmetry": "E (⊥ c)", "relative_intensity": 2, "raman_active": true, "kinetic_energy": "F 82%, Ag 18%", "motion": "bends AgF₆ groups"}, {"frequency_cm-1": 285, "symmetry": "B2 (∥ c)", "relative_intensity": 4, "raman_active": true, "kinetic_energy": "F 83%", "motion": "bends AgF₆ groups"}, {"frequency_cm-1": 305, "symmetry": "A1", "relative_intensity": null, "raman_active": true, "kinetic_energy": "F 89%", "motion": "bends AgF₆ groups"}, {"frequency_cm-1": 327, "symmetry": "E (⊥ c)", "relative_intensity": 22, "raman_active": true, "kinetic_energy": "F 78%, Ag 22%", "motion": "bends AgF₆ groups"}, {"frequency_cm-1": 530, "symmetry": "A2", "relative_intensity": null, "raman_active": false, "kinetic_energy": "F 100%", "motion": "stretches Ag–F antisymmetrically"}, {"frequency_cm-1": 530, "symmetry": "B1", "relative_intensity": null, "raman_active": true, "kinetic_energy": "F 100%", "motion": "stretches Ag–F antisymmetrically"}, {"frequency_cm-1": 536, "symmetry": "A1", "relative_intensity": null, "raman_active": true, "kinetic_energy": "F 100%", "motion": "stretches Ag–F"}, {"frequency_cm-1": 537, "symmetry": "B2 (∥ c)", "relative_intensity": 0, "raman_active": true, "kinetic_energy": "F 100%", "motion": "stretches Ag–F"}, {"frequency_cm-1": 553, "symmetry": "A1", "relative_intensity": null, "raman_active": true, "kinetic_energy": "F 99%", "motion": "stretches Ag–F"}, {"frequency_cm-1": 557, "symmetry": "B2 (∥ c)", "relative_intensity": 4, "raman_active": true, "kinetic_energy": "F 99%", "motion": "stretches Ag–F"}, {"frequency_cm-1": 629, "symmetry": "E (⊥ c)", "relative_intensity": 66, "raman_active": true, "kinetic_energy": "F 74%, Ag 26%", "motion": "stretches Ag–F antisymmetrically"}, {"frequency_cm-1": 642, "symmetry": "E (⊥ c)", "relative_intensity": 44, "raman_active": true, "kinetic_energy": "F 71%, Ag 29%", "motion": "stretches Ag–F antisymmetrically"}, {"frequency_cm-1": 646, "symmetry": "A1", "relative_intensity": null, "raman_active": true, "kinetic_energy": "F 72%, Ag 28%", "motion": "stretches Ag–F antisymmetrically"}, {"frequency_cm-1": 652, "symmetry": "B2 (∥ c)", "relative_intensity": 100, "raman_active": true, "kinetic_energy": "F 71%, Ag 29%", "motion": "stretches Ag–F antisymmetrically"}]}}, "ground_state": {"method": "r²SCAN+rVV10", "program": "dft", "energy_above_hull_meV_per_atom": 55, "magnetic_order": "none"}, "notes_on_the_results": {"notes": ["No line or strength counts as a value, since the structure is unstable.", "The Born charges, as means over directions and each element's atoms, are 2.40 for Ag, 2.41 for Ca and −0.60 for F. A line's dipole needn't follow from the mean Born charges, since their principal values run from 1.84 to 2.72 for Ag and from −1.54 to −0.14 for F.", "An imaginary frequency means that in r²SCAN+rVV10 the crystal would distort along that vibration. Moving the atoms along the vibration at 37i cm⁻¹ would lower the space group to Pm or C2, or further, depending on how its components are combined."]}, "run_times": {"this_property": ["r²SCAN+rVV10 finite-difference Γ-point phonons with their ground state, 2 runs (15 atoms): 2.1 min (96 k-points) and 5.3 min (392 k-points) on 16 vCPUs (Intel Xeon).", "r²SCAN DFPT permittivity and Born charges with their ground state (15 atoms, 96 k-points, further k-points of its own for the field's response): 36 s on 16 vCPUs (AMD EPYC).", "Together these used 2.2 vCPU-hours."]}}